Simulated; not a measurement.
{"formula": "CsAg2F6", "space_group": "R-3", "property": "magnetic ground state among collinear orders", "method": {"name": "r²SCAN", "program": "dft", "known_error": "On insulators without a U in our tests, it told rightly whether a magnet has a net moment or is an antiferromagnet in 124 of 135, missed measured ordered moments by 0.4 μB on average, and gave an order to 9 of 22 that really have none. Its competing phases and elements may have used any of our builds. Put on one zero, their energies agreed within 0.13 meV per atom in nine of ten, but about one magnetic run in fifty ended in another state."}, "notes": ["In our tests on oxides and fluorides of Cu or Ag that is beyond divalent, the gap in r²SCAN was typically 45 to 65% narrower than HSE06's, which may itself be too wide."], "values": {"magnetic_order": "none", "kind_of_order_is_decided_in_this_method": true, "net_moment_μB_per_formula_unit": 0.0}, "structure": {"cell": {"a": 7.828, "c": 18.286}, "sites": [["Cs", "6c", 0, 0, 0.3644], ["Ag", "3a", 0, 0, 0], ["Ag", "9d", 0.5, 0, 0.5], ["F", "18f", 0.0085, 0.224, 0.9224], ["F", "18f", 0.0706, 0.8083, 0.225]], "relaxed_in": "r²SCAN", "starting_structure": "a guess, made by putting other elements into another crystal's structure, and relaxing or resizing it with learned potentials"}, "ground_state": {"method": "r²SCAN", "program": "dft", "energy_above_hull_meV_per_atom": 9}, "notes_on_the_results": {"notes": ["No lower state came from starting with parallel or opposed spins."]}}